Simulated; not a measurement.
{"series": "Local modes of In_Si–O_i in silicon, by charge", "what_changes": "the charge", "about": "These values are gathered from the members' own records, and the series may have further members that aren't given here. A pair of members is compared in the methods that have both. The methods disagree on it if two put it in opposite orders, each by more than any stated margin, and it's otherwise too close to tell if one is within that margin. Signs are counted likewise. A percentage is null where the mean size is within the margin. Agreement between methods doesn't show that they're right.", "quantities": [{"quantity": "the harmonic wavenumber of the highest local vibrational mode of the defect's light atoms and their neighbours, in cm⁻¹", "methods_and_checks": ["Plane-wave PAW DFT in VASP, by finite displacements, in cells of 64 to 224 sites. Each method relaxes the defect itself, on one fixed lattice. A mode counts as local only outside the host's phonon bands, so a defect with none may still vibrate faster than one whose mode lies in a gap between them. Another method's value is for the mode that is highest in r²SCAN, though it may not be that method's own highest. It's r²SCAN's value times their ratio, which may be from a smaller cell or fewer k-points. A small v is a vacancy. For modes of heavier atoms, r²SCAN passed a check against 45 measured lines in semiconductors, with none in an oxide. It found no mode for one. Its harmonic values of the rest were 2.0% off on average and 9% at worst, and its changes between defects in one host were 8% off, with the right sign in 269 of the 270 that were over 3%. HSE06 was about 2% off, and PBEsol and RPBE 3 to 4% too low."], "members": [{"member": "0", "note": "In r²SCAN it lies 106% above the host's phonon bands. The light atom with the largest share is O (79%), which is nearest to Si at 1.62 Å and Si at 1.63 Å.", "r²SCAN": 1071.0, "HSE06": 1087.0, "PBEsol": 1018.0, "RPBE": 1009.0}, {"member": "+1", "note": "In r²SCAN it lies 87% above the host's phonon bands. The light atom with the largest share is O (76%), which is nearest to Si at 1.63 Å and Si at 1.67 Å. Its form may be metastable in r²SCAN.", "r²SCAN": 970.0, "HSE06": 974.0, "PBEsol": 924.0, "RPBE": 920.0}], "agreement": {"margin": 10.0, "all methods": {"on_each_member's_sign": {"agree": 2, "disagree": 0}, "on_each_pair's_order": {"agree": 1, "disagree": 0}}, "HSE06 against r²SCAN": {"on_each_member's_sign": {"agree": 2, "disagree": 0}, "on_each_pair's_order": {"agree": 1, "disagree": 0}, "mean_difference": 10.0, "mean_absolute_difference_as_percent_of_the_mean_size": 1.0, "mean_absolute_difference_in_changes_between_members_as_percent_of_their_mean_size": 11.9}, "PBEsol against r²SCAN": {"on_each_member's_sign": {"agree": 2, "disagree": 0}, "on_each_pair's_order": {"agree": 1, "disagree": 0}, "mean_difference": -49.5, "mean_absolute_difference_as_percent_of_the_mean_size": 4.9, "mean_absolute_difference_in_changes_between_members_as_percent_of_their_mean_size": 6.9}, "RPBE against r²SCAN": {"on_each_member's_sign": {"agree": 2, "disagree": 0}, "on_each_pair's_order": {"agree": 1, "disagree": 0}, "mean_difference": -56.0, "mean_absolute_difference_as_percent_of_the_mean_size": 5.5, "mean_absolute_difference_in_changes_between_members_as_percent_of_their_mean_size": 11.9}}}]}